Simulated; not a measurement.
{"material": "R-3m Sb₂Te₃(0001) on P2₁ HfZrO₄(001) [ferroelectric hafnia (100)]", "family": "junctions of semiconductors and insulators", "design": {"substrate": "HfZrO4 P2_1", "film": "Sb2Te3", "fit": 1}, "method": "One abrupt interface between two stoichiometric slabs in vacuum, at 0 K, with the film strained to the substrate. Indices are on the axes of each space group's standard setting. Each crystal was relaxed beforehand in r²SCAN+rVV10 in VASP. The learned potential PET-MAD ranked its faces and endings, and with D3 chose the arrangement, and but for magnetic metals and some other magnets set the film's thinning and inner displacements and each slab's far face, which DFT holds as they are. r²SCAN+rVV10 in our DFT code (PAW, 480 eV, dipole correction) relaxed up to 6 Å on each side of the interface, and the same atoms of each slab alone, for up to three pairs of endings. The values are those of the pair with the highest work of separation less the cost of its two cuts, which is the potential's less what the bare slabs gain in DFT. Band edges are those of the unstrained bulk crystals in HSE06, plus any spin–orbit shift, lined up by the atoms' potentials in each slab's middle, and followed to the interface along any field there. The spin–orbit shifts of Sb₂Te₃ are HSE06's own, on that build. They're how far the whole zone's edges move, against the mean potential, when the coupling is turned on. The spin–orbit shifts of HfZrO₄ are from r²SCAN in VASP.", "check_against_measurements": {"summary": "The valence offsets were compared with published measurements on 103 pairs, whatever face was measured, and the conduction offsets on 40, many of them derived from measured gaps. They were 0.91 and 0.93 eV off (root mean square). Half of the valence offsets were within 0.38 eV, but 19 missed by over 1 eV, and the worst by 3.9 eV. Sorted afterwards, those with a face that is said to be made neutral by a partly filled plane, or with a warning of a field, did no better than predicting no change, and those with a gap of over 6 eV were about 1.2 eV off. The work and the dipole are unchecked. About a fifth of the library was added after this comparison: most of its magnets, ordered alloys and semimetals, every crystal of over 24 atoms, and those with Pr, Nd or a noble gas.", "properties": {"valence offset": {"bar": "missed, with a mean error in a change of 0.92 eV, against a bar of 0.35 and 1.76 for predicting no change", "least_change_taken_as_resolved": "0.95 eV"}, "conduction offset": {"bar": "missed, with a mean error in a change of 0.70 eV, against a bar of 0.35 and 1.42 for predicting no change", "least_change_taken_as_resolved": "0.95 eV"}}}, "known_limit": "Our DFT code often warns that a k-mesh, which is shifted off Γ, lacks the crystal's symmetry. For 107 bulk crystals with that warning, the HSE06 gaps were within 0.1 eV of VASP's. Its effect on the slabs is untested.", "warnings": ["Under this face, HfZrO₄'s ordered cell has planes with unlike shares of Hf and Zr, where a random alloy's are alike. So its bare levels and the values belong to this ordering and ending, and needn't be the alloy's.", "HfZrO₄ is a small ordered cell, which stands for a crystal whose mixed atoms are usually disordered. Its gap and band edges may differ from a random one's by a few tenths of an eV.", "Nothing tests how far the two crystals would react in time, or whether this interface could be grown. Other faces, endings or oxygen contents can give very different values."], "caution": "Some of these results are doubtful; see the notes after them.", "substrate": {"formula": "HfZrO4", "space_group": "P2_1", "lattice_lengths_A": [5.039, 5.06, 5.247], "face": "(001)", "cells_in_the_ending": 1, "outer_planes_before_relaxing": "O, O at 0.5 Å, Zr at 1.1 Å, Zr at 1.4 Å (the cut goes through a plane of O₂, and leaves it partly filled, with O)", "on_the_relaxed_bare_face": "each element's outermost atom lies at a depth of 0.0 Å for O, 1.0 Å for Zr and 3.5 Å for Hf", "hse06_gap_eV": 5.7, "r2scan_rvv10_gap_without_spin_orbit_coupling_eV": 4.6, "spin_orbit_coupling_included": true, "bare_ionisation_energy_eV": 8.58, "bare_electron_affinity_eV": 2.88}, "film": {"formula": "Sb2Te3", "space_group": "R-3m", "lattice_lengths_A": [4.282, 4.282, 31.137], "face": "(0001)", "cells_in_the_ending": 1, "outer_planes_before_relaxing": "Te, Sb at 1.7 Å", "on_the_relaxed_bare_face": "each element's outermost atom lies at a depth of 0.0 Å for Te and 1.7 Å for Sb", "note": "The lattice lengths are the unstrained crystal's, and the bare levels the strained film's.", "hse06_gap_eV": null, "r2scan_rvv10_gap_without_spin_orbit_coupling_eV": 0.32, "spin_orbit_coupling_included": true, "bare_ionisation_energy_eV": null, "bare_electron_affinity_eV": null}, "fit": "5 cells of Sb₂Te₃(0001) on 3 of HfZrO₄(001), with [10-10] along [110], in 76.5 Å² and 219 atoms; the film is strained by +0.1% and −3.7% in the plane and +2.0% along its normal", "values": {"valence_offset_eV": null, "conduction_offset_eV": null, "work_of_separation_J_per_m2": 0.34, "shortest_distance_across_A": 3.21, "interface_dipole_eV": -0.39, "alignment": null}, "standard_errors": {"valence_offset_eV": null, "conduction_offset_eV": null, "interface_dipole_eV": 0.07, "shortest_distance_across_A": 0.03}, "definitions": {"valence_offset_eV": "The film's valence edge less the substrate's.", "conduction_offset_eV": "The film's conduction edge less the substrate's.", "work_of_separation_J_per_m2": "The energy to part the interface into two relaxed slabs, with the film still strained.", "shortest_distance_across_A": "The shortest distance between an atom of the substrate and one of the film.", "interface_dipole_eV": "How far joining raises the film's levels against the substrate's, from where a common vacuum level puts them.", "standard_errors": "Rough allowances for tied endings, a field in a slab, charge in r²SCAN's bands or a semimetal's gap on the k-mesh. They aren't statistical, and leave out the method's own error."}, "search": ["the learned potential PET-MAD, with D3's dispersion, relaxed 32 placings of 2 pairs of endings, and has a work of separation of 0.35 J/m² for this one", "HfZrO₄ ends, before relaxing and in one cell of its face, in O, O at 0.5 Å, Zr at 1.1 Å, Zr at 1.4 Å (the cut goes through a plane of O₂, and leaves it partly filled, with O)", "Sb₂Te₃ ends, before relaxing and in one cell of its face, in Te, Sb at 1.7 Å", "HfZrO₄'s indices are on its ordered cell's axes, and its (001) is the (100) face of its parent ferroelectric hafnia"], "other_endings": null, "bonding": "shortest distance across 3.21 Å (Te–O, the film's atom first); contacts within 1.17 times their covalent radii and 0.7 Å of both atoms' shortest: Te–Zr 1.3 per nm² at 3.50 Å", "structure": {"cell_A": [[5.039, 5.06, 0.0], [-10.079, 5.06, 0.0], [0.0, 0.0, 64.8]], "symbols": "O O Hf Hf O O O O Zr Zr O O O O Hf Hf O O O O Zr Zr O O O O Hf Hf O O O O Zr Zr O O O O Hf Hf O O O O Zr Zr O O O O Hf Hf O O O O Zr Zr O O O O Hf Hf O O O O Zr Zr O O O O Hf Hf O O O O Zr Zr O O O O Hf Hf O O O O Zr Zr O O O O Hf Hf O O O O Zr Zr O O O O Hf Hf O O O O Zr Zr O O O O Hf Hf O O O O Zr Zr O O O O Hf Hf O O O O Zr Zr O O Te Sb Te Sb Te Te Sb Te Sb Te Te Sb Te Sb Te Te Sb Te Sb Te Te Sb Te Sb Te Te Sb Te Sb Te Te Sb Te Sb Te Te Sb Te Sb Te Te Sb Te Sb Te Te Sb Te Sb Te Te Sb Te Sb Te Te Sb Te Sb Te Te Sb Te Sb Te Te Sb Te Sb Te Te Sb Te Sb Te", "substrate_atoms": 144, "positions_from_the_learned_potential_A": [[0.01, 6.28, 6.53], [-7.59, 3.9, 6.72], [-3.83, 7.56, 7.46], [-6.27, 5.09, 7.64], [-2.33, 6.63, 8.32], [-4.94, 8.83, 8.56], [-4.94, 6.31, 9.11], [-7.3, 4.21, 9.45], [-1.21, 7.57, 10.07], [-8.89, 5.07, 10.36], [-2.87, 6.83, 10.95], [-5.22, 3.79, 11.38], [-0.2, 6.32, 11.69], [-7.91, 4.34, 12.17], [-3.88, 7.58, 12.69], [-6.21, 5.05, 13.02], [-2.18, 6.87, 13.54], [-4.84, 8.84, 14.07], [-4.85, 6.31, 14.24], [-7.18, 4.36, 14.78], [-1.18, 7.57, 15.31], [-8.9, 5.04, 15.64], [-2.9, 6.89, 16.17], [-5.24, 3.78, 16.72], [-0.21, 6.31, 16.89], [-7.91, 4.34, 17.41], [-3.88, 7.58, 17.93], [-6.21, 5.05, 18.27], [-2.18, 6.87, 18.79], [-4.84, 8.84, 19.32], [-4.85, 6.31, 19.49], [-7.18, 4.36, 20.03], [-1.18, 7.57, 20.56], [-8.9, 5.04, 20.89], [-2.9, 6.89, 21.42], [-5.22, 3.79, 21.92], [-0.18, 6.32, 22.24], [-7.87, 4.28, 22.65], [-3.85, 7.61, 23.2], [-6.23, 5.04, 23.52], [-2.3, 6.72, 24.14], [-4.93, 8.82, 24.47], [-4.95, 6.28, 24.99], [-7.34, 4.14, 25.26], [-1.25, 7.61, 25.93], [-8.87, 5.04, 26.11], [-2.58, 6.44, 26.89], [-5.03, 3.74, 27.08], [-5.03, 6.28, 6.53], [2.49, 3.9, 6.72], [1.21, 2.5, 7.46], [3.81, 5.09, 7.64], [-7.37, 6.63, 8.32], [0.1, 3.77, 8.56], [0.1, 1.25, 9.11], [2.78, 4.21, 9.45], [-6.25, 7.57, 10.07], [1.19, 5.07, 10.36], [-7.91, 6.83, 10.95], [-5.22, 8.85, 11.38], [-5.24, 6.32, 11.69], [2.17, 4.34, 12.17], [1.16, 2.52, 12.69], [3.87, 5.05, 13.02], [-7.22, 6.87, 13.54], [0.2, 3.78, 14.07], [0.19, 1.25, 14.24], [2.89, 4.36, 14.78], [-6.22, 7.57, 15.31], [1.18, 5.04, 15.64], [-7.94, 6.89, 16.17], [-5.24, 8.84, 16.72], [-5.25, 6.31, 16.89], [2.17, 4.34, 17.41], [1.16, 2.52, 17.93], [3.87, 5.05, 18.27], [-7.22, 6.87, 18.79], [0.2, 3.78, 19.32], [0.19, 1.25, 19.49], [2.9, 4.36, 20.03], [-6.22, 7.57, 20.56], [1.18, 5.04, 20.89], [-7.94, 6.89, 21.42], [-5.22, 8.85, 21.92], [-5.23, 6.32, 22.23], [2.21, 4.27, 22.64], [1.18, 2.54, 23.2], [3.84, 5.04, 23.52], [-7.34, 6.72, 24.14], [0.12, 3.77, 24.48], [0.08, 1.22, 24.98], [2.74, 4.14, 25.28], [-6.27, 7.61, 25.93], [1.19, 4.99, 26.14], [-7.6, 6.46, 26.89], [-5.0, 8.8, 27.07], [0.01, 1.22, 6.53], [-2.55, 3.9, 6.72], [-3.83, 2.5, 7.46], [-1.23, 5.09, 7.64], [-2.33, 1.57, 8.32], [-4.94, 3.77, 8.56], [0.1, 6.31, 9.11], [-2.26, 4.21, 9.45], [-1.21, 2.51, 10.07], [-3.85, 5.07, 10.36], [-2.87, 1.77, 10.95], [-0.18, 3.79, 11.38], [-0.2, 1.26, 11.69], [-2.87, 4.34, 12.17], [-3.88, 2.52, 12.69], [-1.17, 5.05, 13.02], [-2.18, 1.8, 13.54], [-4.84, 3.78, 14.07], [0.19, 6.31, 14.24], [-2.15, 4.36, 14.78], [-1.18, 2.51, 15.31], [-3.86, 5.04, 15.64], [-2.9, 1.83, 16.17], [-0.2, 3.78, 16.72], [-0.21, 1.25, 16.89], [-2.87, 4.34, 17.41], [-3.88, 2.52, 17.93], [-1.17, 5.05, 18.27], [-2.18, 1.8, 18.79], [-4.84, 3.78, 19.32], [0.19, 6.31, 19.49], [-2.14, 4.36, 20.03], [-1.18, 2.51, 20.56], [-3.86, 5.04, 20.89], [-2.9, 1.83, 21.42], [-0.18, 3.79, 21.92], [-0.19, 1.26, 22.23], [-2.83, 4.28, 22.64], [-3.85, 2.55, 23.19], [-1.19, 5.05, 23.53], [-2.31, 1.65, 24.13], [-4.93, 3.75, 24.48], [0.07, 6.27, 25.03], [-2.3, 4.13, 25.25], [-1.26, 2.53, 25.92], [-3.83, 5.01, 26.11], [-2.58, 1.39, 26.89], [-0.01, 3.68, 27.07], [-5.21, 4.57, 58.27], [0.52, 7.29, 56.55], [-1.8, 8.0, 54.54], [-1.1, 5.67, 52.53], [-4.45, 2.31, 50.8], [-1.8, 7.99, 47.71], [-5.15, 4.63, 45.97], [-4.47, 2.28, 43.96], [-1.77, 8.03, 41.95], [-1.09, 5.69, 40.22], [-4.49, 2.26, 37.13], [-1.79, 8.0, 35.39], [-5.13, 4.67, 33.41], [-4.41, 2.39, 31.37], [-1.76, 8.12, 29.68], [-2.18, 1.53, 58.27], [3.55, 4.25, 56.55], [1.22, 4.96, 54.54], [1.92, 2.64, 52.53], [3.62, 4.34, 50.8], [1.22, 4.95, 47.71], [-2.13, 1.59, 45.97], [3.6, 4.31, 43.96], [1.25, 5.0, 41.95], [1.94, 2.65, 40.22], [3.57, 4.28, 37.13], [1.23, 4.97, 35.39], [-2.1, 1.63, 33.38], [3.69, 4.38, 31.37], [1.32, 5.09, 29.69], [-1.17, 5.58, 58.27], [-0.49, 3.24, 56.55], [-2.81, 3.95, 54.54], [-2.11, 1.62, 52.53], [-0.42, 3.33, 50.8], [-2.81, 3.94, 47.71], [-1.12, 5.64, 45.97], [-0.44, 3.29, 43.96], [-2.78, 3.99, 41.95], [-2.1, 1.64, 40.22], [-0.46, 3.27, 37.13], [-2.8, 3.95, 35.39], [-1.08, 5.68, 33.39], [-0.37, 3.38, 31.35], [-2.71, 4.07, 29.65], [-4.2, 8.61, 58.27], [-3.51, 6.27, 56.55], [-5.83, 6.98, 54.54], [-5.13, 4.66, 52.53], [-3.44, 6.36, 50.8], [-5.83, 6.98, 47.71], [-4.14, 8.68, 45.97], [-3.46, 6.33, 43.96], [-5.8, 7.02, 41.95], [-5.12, 4.68, 40.22], [-3.48, 6.3, 37.13], [-5.82, 6.99, 35.39], [-4.12, 8.71, 33.41], [-3.4, 6.4, 31.38], [-5.73, 7.04, 29.67], [1.85, 2.54, 58.27], [-7.54, 5.26, 56.55], [0.22, 0.91, 54.54], [-4.13, 8.71, 52.53], [-7.47, 5.35, 50.8], [0.21, 0.91, 47.71], [1.9, 2.61, 45.97], [-7.49, 5.32, 43.96], [0.24, 0.95, 41.95], [-4.11, 8.72, 40.22], [-7.51, 5.29, 37.13], [0.22, 0.92, 35.39], [1.93, 2.65, 33.4], [-7.43, 5.4, 31.38], [0.31, 1.03, 29.65]], "relaxed_positions_A": [[0.01, 6.28, 6.53], [-7.59, 3.9, 6.72], [-3.83, 7.56, 7.46], [-6.27, 5.09, 7.64], [-2.33, 6.63, 8.32], [-4.94, 8.83, 8.56], [-4.94, 6.31, 9.11], [-7.3, 4.21, 9.45], [-1.21, 7.57, 10.07], [-8.89, 5.07, 10.36], [-2.87, 6.83, 10.95], [-5.22, 3.79, 11.38], [-0.2, 6.32, 11.69], [-7.91, 4.34, 12.17], [-3.88, 7.58, 12.69], [-6.21, 5.05, 13.02], [-2.18, 6.87, 13.54], [-4.84, 8.84, 14.07], [-4.85, 6.31, 14.24], [-7.18, 4.36, 14.78], [-1.18, 7.57, 15.31], [-8.9, 5.04, 15.64], [-2.9, 6.89, 16.17], [-5.24, 3.78, 16.72], [-0.21, 6.31, 16.89], [-7.91, 4.34, 17.41], [-3.88, 7.58, 17.93], [-6.21, 5.05, 18.27], [-2.18, 6.87, 18.79], [-4.84, 8.84, 19.32], [-4.85, 6.31, 19.49], [-7.18, 4.36, 20.03], [-1.18, 7.57, 20.56], [-8.9, 5.04, 20.89], [-2.9, 6.89, 21.42], [-5.23, 3.79, 21.91], [-0.18, 6.31, 22.23], [-7.88, 4.29, 22.64], [-3.86, 7.6, 23.21], [-6.24, 5.05, 23.53], [-2.28, 6.74, 24.11], [-4.92, 8.84, 24.46], [-4.94, 6.29, 24.98], [-7.33, 4.15, 25.26], [-1.23, 7.62, 25.93], [-8.86, 5.06, 26.12], [-2.57, 6.46, 26.86], [-5.02, 3.74, 27.06], [-5.03, 6.28, 6.53], [2.49, 3.9, 6.72], [1.21, 2.5, 7.46], [3.81, 5.09, 7.64], [-7.37, 6.63, 8.32], [0.1, 3.77, 8.56], [0.1, 1.25, 9.11], [2.78, 4.21, 9.45], [-6.25, 7.57, 10.07], [1.19, 5.07, 10.36], [-7.91, 6.83, 10.95], [-5.22, 8.85, 11.38], [-5.24, 6.32, 11.69], [2.17, 4.34, 12.17], [1.16, 2.52, 12.69], [3.87, 5.05, 13.02], [-7.22, 6.87, 13.54], [0.2, 3.78, 14.07], [0.19, 1.25, 14.24], [2.89, 4.36, 14.78], [-6.22, 7.57, 15.31], [1.18, 5.04, 15.64], [-7.94, 6.89, 16.17], [-5.24, 8.84, 16.72], [-5.25, 6.31, 16.89], [2.17, 4.34, 17.41], [1.16, 2.52, 17.93], [3.87, 5.05, 18.27], [-7.22, 6.87, 18.79], [0.2, 3.78, 19.32], [0.19, 1.25, 19.49], [2.9, 4.36, 20.03], [-6.22, 7.57, 20.56], [1.18, 5.04, 20.89], [-7.94, 6.89, 21.42], [-5.23, 8.85, 21.91], [-5.23, 6.31, 22.22], [2.2, 4.28, 22.64], [1.18, 2.54, 23.21], [3.84, 5.04, 23.53], [-7.32, 6.74, 24.12], [0.13, 3.78, 24.46], [0.09, 1.23, 24.97], [2.75, 4.15, 25.27], [-6.24, 7.64, 25.93], [1.2, 5.01, 26.14], [-7.59, 6.49, 26.86], [-4.99, 8.82, 27.05], [0.01, 1.22, 6.53], [-2.55, 3.9, 6.72], [-3.83, 2.5, 7.46], [-1.23, 5.09, 7.64], [-2.33, 1.57, 8.32], [-4.94, 3.77, 8.56], [0.1, 6.31, 9.11], [-2.26, 4.21, 9.45], [-1.21, 2.51, 10.07], [-3.85, 5.07, 10.36], [-2.87, 1.77, 10.95], [-0.18, 3.79, 11.38], [-0.2, 1.26, 11.69], [-2.87, 4.34, 12.17], [-3.88, 2.52, 12.69], [-1.17, 5.05, 13.02], [-2.18, 1.8, 13.54], [-4.84, 3.78, 14.07], [0.19, 6.31, 14.24], [-2.15, 4.36, 14.78], [-1.18, 2.51, 15.31], [-3.86, 5.04, 15.64], [-2.9, 1.83, 16.17], [-0.2, 3.78, 16.72], [-0.21, 1.25, 16.89], [-2.87, 4.34, 17.41], [-3.88, 2.52, 17.93], [-1.17, 5.05, 18.27], [-2.18, 1.8, 18.79], [-4.84, 3.78, 19.32], [0.19, 6.31, 19.49], [-2.14, 4.36, 20.03], [-1.18, 2.51, 20.56], [-3.86, 5.04, 20.89], [-2.9, 1.83, 21.42], [-0.19, 3.79, 21.91], [-0.19, 1.25, 22.22], [-2.84, 4.29, 22.64], [-3.85, 2.55, 23.2], [-1.2, 5.05, 23.53], [-2.29, 1.67, 24.1], [-4.92, 3.77, 24.46], [0.08, 6.28, 25.01], [-2.29, 4.14, 25.24], [-1.24, 2.55, 25.93], [-3.82, 5.02, 26.12], [-2.58, 1.42, 26.86], [-0.0, 3.7, 27.05], [-5.21, 4.56, 58.25], [0.52, 7.29, 56.52], [-1.8, 7.99, 54.51], [-1.1, 5.67, 52.51], [-4.45, 2.31, 50.77], [-1.8, 7.99, 47.68], [-5.15, 4.63, 45.95], [-4.47, 2.28, 43.93], [-1.78, 8.03, 41.92], [-1.09, 5.69, 40.19], [-4.49, 2.25, 37.1], [-1.79, 8.0, 35.36], [-5.13, 4.67, 33.36], [-4.4, 2.4, 31.35], [-1.75, 8.13, 29.65], [-2.18, 1.53, 58.25], [3.54, 4.25, 56.52], [1.22, 4.96, 54.51], [1.92, 2.64, 52.51], [3.61, 4.34, 50.77], [1.22, 4.95, 47.68], [-2.13, 1.59, 45.95], [3.59, 4.31, 43.93], [1.25, 5.0, 41.92], [1.93, 2.65, 40.19], [3.57, 4.28, 37.1], [1.23, 4.97, 35.36], [-2.09, 1.64, 33.33], [3.7, 4.4, 31.34], [1.34, 5.1, 29.64], [-1.18, 5.58, 58.25], [-0.49, 3.24, 56.52], [-2.81, 3.95, 54.51], [-2.11, 1.62, 52.51], [-0.42, 3.32, 50.77], [-2.81, 3.94, 47.68], [-1.12, 5.64, 45.95], [-0.44, 3.29, 43.93], [-2.78, 3.99, 41.92], [-2.1, 1.64, 40.19], [-0.46, 3.27, 37.1], [-2.8, 3.95, 35.36], [-1.07, 5.68, 33.36], [-0.36, 3.39, 31.31], [-2.7, 4.08, 29.6], [-4.2, 8.61, 58.25], [-3.51, 6.27, 56.52], [-5.83, 6.98, 54.51], [-5.13, 4.66, 52.51], [-3.44, 6.36, 50.77], [-5.83, 6.98, 47.68], [-4.15, 8.68, 45.95], [-3.46, 6.33, 43.93], [-5.81, 7.02, 41.92], [-5.12, 4.67, 40.19], [-3.48, 6.3, 37.1], [-5.83, 6.99, 35.36], [-4.11, 8.72, 33.36], [-3.39, 6.41, 31.34], [-5.71, 7.04, 29.63], [1.85, 2.54, 58.25], [-7.54, 5.26, 56.52], [0.21, 0.91, 54.51], [-4.13, 8.71, 52.51], [-7.47, 5.35, 50.77], [0.21, 0.9, 47.68], [1.9, 2.6, 45.95], [-7.49, 5.32, 43.93], [0.24, 0.95, 41.92], [-4.11, 8.72, 40.19], [-7.51, 5.29, 37.1], [0.22, 0.92, 35.36], [1.94, 2.67, 33.36], [-7.41, 5.4, 31.35], [0.31, 1.04, 29.59]], "largest_force_eV_per_A": 0.056}, "notes_on_the_results": {"warnings": ["HfZrO₄'s bare levels, and so the dipole, are those of its partly filled plane, and may be far from a real surface's. So may the line-up, where the crystals hardly bond.", "Over the whole zone, and with spin–orbit coupling, HSE06 leaves Sb₂Te₃ next to no gap, so it has no band edges to line up.", "Another pair of endings ties with the first, in this ranking or in the potential's alone, so its values could have come first."], "why_null": "Values of hse06_gap_eV, bare_ionisation_energy_eV, bare_electron_affinity_eV, valence_offset_eV, conduction_offset_eV, alignment and other_endings that aren't known to be sound are left out."}, "run_times": ["structure search with the learned potential PET-MAD and D3 (219 atoms): 374 s on 16 vCPUs (AMD EPYC).", "r²SCAN+rVV10 potentials and edges of a bulk crystal in our DFT code, 2 runs (5 to 12 atoms): 5 to 9 s each on 16 vCPUs (AMD EPYC).", "HSE06 band edges of a bulk crystal in our DFT code, 2 runs (5 to 12 atoms): 10 to 15 s each on 16 vCPUs (AMD EPYC, Intel Xeon).", "r²SCAN+rVV10 relaxation of a slab in our DFT code, 5 runs (75 to 219 atoms): 95 to 3,605 s each on 16 vCPUs (AMD EPYC, Intel Xeon).", "r²SCAN+rVV10 single point of a slab in our DFT code, 5 runs (75 to 219 atoms): 65 to 703 s each on 16 vCPUs (AMD EPYC).", "HSE06 band edges of HfZrO₄, at listed points and over the zone, in our DFT code (12 atoms): 19 s on 16 vCPUs (AMD EPYC).", "HSE06 band edges of Sb₂Te₃, at listed points and over the zone, in our DFT code (5 atoms): 10 s on 16 vCPUs (AMD EPYC).", "HSE06 band edges of Sb₂Te₃ over the zone, without and with spin–orbit coupling, each started from r²SCAN, in our DFT code (5 atoms): 398 s on 16 vCPUs (Intel Xeon)."]}